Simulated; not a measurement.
{"formula": "Ra4NpN5", "space_group": "I4", "property": "orbital make-up of the electronic states", "method": {"name": "r²SCAN, with Löwdin's projections of the states", "program": "our DFT code", "known_error": "In our tests on 61 crystals, our DFT code and VASP agreed within 0.05 eV on a centre and 1 point on a share nine times in ten, but another choice of orbitals often changes a share by 10 to 60% of itself, and typically moves a centre by 0.1 eV, or by 0.3 for an early metal's d and 0.7 for a metal's p."}, "notes": ["Our DFT code projects the states on free atoms' orbitals, made orthogonal by Löwdin's method, and our own script averages over energy, so counts and shares are approximate.", "A shell's centre is the mean energy of the middle 80% of its filled states, over all its element's atoms, and its marks are the means around their 10% and 90% points. Its count includes its share of the bonds, so a formally empty shell has one too.", "What a shell has below the lowest energy that is counted, as in the 2s bands of N, O and F, is left out, so its count can be short.", "Energies are from the valence-band top, and states are counted down to −12 eV. A shell may have gaps between its marks, so its centre is a mean and needn't be a level. Weight in a distant band can pull a mark far out, and the centre too.", "In reality the 5f states of Np are much changed by spin–orbit coupling and by correlation, which are left out, so their figures are only a rough guide.", "The shares of the highest filled and the lowest empty state are means over any states that are degenerate with them. Those within 0.3 eV can differ, since a flatter band nearby can outweigh that state.", "The rest of the states lies in shells that aren't named, such as most elements' outer s, or in no orbital, as between the atoms. Most metals' empty p shells aren't projected on, so their neighbours' counts and shares take in part of that weight.", "The empty d shell of Ra is projected on for the shares, and not for the counts.", "The d shells of Ra and Np are wide enough to take in part of the neighbours' states, so their weight in the filled states can be too high.", "The remaining notes are on the crystal's structure and ground state.", "Nearly all the compounds of Ra from which the hull is built are copies of like elements' compounds, so a missing competing phase is likelier than usual.", "With spin–orbit coupling a gap in r²SCAN is usually too narrow, so it needn't be nearer the real one than the gap without."], "values": {"filled_shells": {"Np 6d": {"electrons_per_atom": 2.2, "centre_eV": -2.77, "lower_mark_eV": -7.2, "upper_mark_eV": -1.8}, "Np 5f": {"electrons_per_atom": 3.7, "centre_eV": -1.68, "lower_mark_eV": -2.7, "upper_mark_eV": -0.8}, "N 2p": {"electrons_per_atom": 4.2, "centre_eV": -1.86, "lower_mark_eV": -3.1, "upper_mark_eV": -0.6}}, "shares_within_0.3_eV_of_the_valence_band_top_percent": {"N 2p": 75, "Ra 6d": 8, "Np 5f": 7, "the rest": 10}, "shares_within_0.3_eV_of_the_conduction_band_bottom_percent": {"Np 5f": 90, "Ra 6d": 8, "the rest": 1}, "shares_of_the_highest_filled_state_percent": {"N 2p": 74, "Np 5f": 9, "Ra 6d": 7, "the rest": 11}, "shares_of_the_lowest_empty_state_percent": {"Np 5f": 72, "Ra 6d": 25, "the rest": 2}}, "structure": {"cell": {"a": 8.754, "c": 5.716}, "sites": [["Ra", "8c", 0.1011, 0.2963, 0], ["Np", "2a", 0, 0, 0.4844], ["N", "2a", 0, 0, 0.1025], ["N", "8c", 0.0813, 0.2211, 0.5038]], "relaxed_in": "r²SCAN", "starting_structure": "a guess, made by putting other elements into another crystal's structure, with its cell estimated from like compounds, by learned potentials and a fit to DFT's volumes"}, "ground_state": {"method": "r²SCAN", "program": "our DFT code", "energy_above_hull_meV_per_atom": 36, "magnetic_order": "none"}, "notes_on_the_results": {"notes": ["The remaining notes are on the crystal's structure and ground state.", "At its size, the gap in r²SCAN is typically 20 to 40% too narrow, by our tests, and can be under half the real one."]}, "run_times": {"this_property": ["Our DFT code, r²SCAN single point with density of states, 2 runs (10 atoms, 6×6×6 k-mesh, 12×12×12 k-mesh for the density of states): 1.7 min each on 16 vCPUs (Intel Xeon).", "Of these, the runs added for the analysis of the shells (methods run: r²SCAN) used 27 vCPU-minutes.", "Of these, the runs added for the analysis of the band edges (methods run: r²SCAN) used 27 vCPU-minutes.", "A calculation may also rest on runs that weren't added for it."]}}